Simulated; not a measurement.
{"material": "Fd-3m LaRu₂(100) on Fm-3m SrTe(100)", "family": "metals on semiconductors and insulators", "design": {"substrate": "SrTe", "film": "LaRu2", "fit": 1}, "method": "One abrupt interface between two stoichiometric slabs in vacuum, at 0 K, with the film strained to the substrate. Each crystal was relaxed beforehand in r²SCAN+rVV10 in VASP. The learned potential PET-MAD ranked its faces and endings, and with D3 chose the arrangement, and but for a ferromagnet set the film's thinning and inner displacements and each slab's far face, which DFT holds as they are. r²SCAN+rVV10 in our DFT code (PAW, 480 eV, dipole correction) relaxed up to 6 Å on each side of the interface, and the same atoms of each slab alone, for up to three pairs of endings. The values are those of the pair with the highest work of separation less what its two cuts cost in the potential. Band edges are those of the unstrained bulk crystals in HSE06, plus any spin–orbit shift from r²SCAN in VASP, lined up by the atoms' potentials in each slab's middle, and followed to the interface along any field there.", "check_against_measurements": {"summary": "The barriers were compared with published measurements on 249 pairs, whatever face was measured and with a pair's two barriers related by its measured gap, and were 0.45 eV off for electrons and 0.53 for holes (root mean square), with the largest misses on wide gaps. Their differences between two substrates under one metal beat predicting none, though for electrons only narrowly without the gaps of over 5 eV, but those between two metals on one substrate didn't: they were 0.44 eV off against 0.38, though 70% of those measured at 0.2 eV or more had the right sign. The works were compared with those of 62 pairs, mostly from liquid drops on ceramics or glass and then raised by 28% (the median by which the solid metals' calculated surface energies exceed their liquids' measured surface tensions), and were 0.76 J/m² too high on average, most of all on nitrides, SiC and diamond, and their differences were worse than predicting none (1.04 against 0.54 J/m²). The dipole is unchecked. Where two metals' barriers were calculated to differ by 0.65 eV or more, the measured difference was typically a third of that, so a ranking of metals is the calculation's, and may not hold in real contacts. The 25 electron barriers that were calculated at 0.6 eV or less, with 1.5 eV or more for holes, were 0.5 eV too low on average. About a fifth of the library was added after this comparison: most of its magnets, ordered alloys and semimetals, every crystal of over 24 atoms, and those with Pr, Nd or a noble gas. Eleven electron barriers with those metals, seven of them Cr's, were then 0.77 eV off, or 0.43 without Cr on BN, which was 2.2 eV too low. Three more were stopped unfinished.", "properties": {"electron barrier": {"bar": "missed, with an error in a change of substrate of 0.63 eV, against a bar of 0.40 and 1.31 for predicting no change", "least_change_taken_as_resolved": "0.65 eV"}, "hole barrier": {"bar": "missed, with an error in a change of substrate of 0.80 eV, against a bar of 0.40 and 1.71 for predicting no change", "least_change_taken_as_resolved": "0.8 eV"}}, "failed": {"a barrier's change between two metals on one substrate": "an error of 0.44 eV, against a bar of 0.40 and 0.38 for predicting no change", "work of separation": "an error in a change of 1.04 J/m², against a bar of 0.45 and 0.54 for predicting no change"}}, "known_limit": "Against measurements of liquid metals on crystals with a gap, this method's works of separation did worse than predicting no change. They are those of ideal, clean faces, and can be many times the measured ones, above all on diamond, SiC and nitrides. Where a line on other endings gives only their values, their warnings weren't printed. Such an ending may have a field, charge in its bands, next to no gap or rearranged atoms, as about half of those in a test of junctions did. Our DFT code often warns that a k-mesh, which is shifted off Γ, lacks the crystal's symmetry. For 107 bulk crystals with that warning, the HSE06 gaps were within 0.1 eV of VASP's. Its effect on the slabs is untested.", "warnings": ["Nothing tests whether the two crystals would react, or whether this interface could be grown. Other faces, endings or oxygen contents can give very different values."], "substrate": {"formula": "SrTe", "space_group": "Fm-3m", "lattice_lengths_A": [6.679, 6.679, 6.679], "face": "(100)", "cells_in_the_ending": 1, "outer_planes_before_relaxing": "SrTe, SrTe at 3.3 Å", "hse06_gap_eV": 2.2, "spin_orbit_coupling_included": true, "bare_ionisation_energy_eV": 4.61, "bare_electron_affinity_eV": 2.42}, "film": {"formula": "LaRu2", "space_group": "Fd-3m", "lattice_lengths_A": [7.657, 7.657, 7.657], "face": "(100)", "cells_in_the_ending": 1, "outer_planes_before_relaxing": "Ru₂, La at 1.0 Å, Ru₂ at 1.9 Å, La at 2.9 Å", "bare_work_function_eV": 3.71}, "fit": "4 cells of LaRu₂(100) on 5 of SrTe(100), with [01-1] along [01-3], in 111.5 Å² and 144 atoms; the film is strained by −2.5% and −2.5% in the plane and +5.1% along its normal", "values": {"electron_barrier_eV": 0.47, "hole_barrier_eV": 1.73, "work_of_separation_J_per_m2": 1.08, "shortest_distance_across_A": 2.68, "interface_dipole_eV": 0.83}, "standard_errors": {}, "definitions": {"electron_barrier_eV": "The substrate's conduction edge less the Fermi level.", "hole_barrier_eV": "The Fermi level less the substrate's valence edge.", "work_of_separation_J_per_m2": "The energy to part the interface into two relaxed slabs, with the film still strained.", "shortest_distance_across_A": "The shortest distance between an atom of the substrate and one of the film.", "interface_dipole_eV": "How far joining raises the film's levels against the substrate's, from where a common vacuum level puts them."}, "search": ["the learned potential PET-MAD, with D3's dispersion, relaxed 30 placings of 3 pairs of endings, and has a work of separation of 1.12 J/m² for this one", "SrTe ends, before relaxing and in one cell of its face, in SrTe, SrTe at 3.3 Å", "LaRu₂ ends, before relaxing and in one cell of its face, in Ru₂, La at 1.0 Å, Ru₂ at 1.9 Å, La at 2.9 Å"], "other_endings": ["in the same DFT with LaRu₂ ending in La, Ru₂ at 1.0 Å, La at 1.9 Å, Ru₂ at 2.9 Å, which ranks 0.28 J/m² behind: electron barrier 0.32 eV, hole barrier 1.88 eV, dipole −0.07 eV and work of separation 0.74 J/m²", "in the same DFT with LaRu₂ ending in Ru, La at 1.0 Å, Ru₂ at 1.9 Å, La at 2.9 Å, which ranks 0.44 J/m² behind: electron barrier 0.34 eV, hole barrier 1.86 eV, dipole +0.58 eV and work of separation 0.81 J/m²"], "bonding": "shortest distance across 2.68 Å (Ru–Te, the film's atom first); contacts within 1.17 times their covalent radii and 0.7 Å of both atoms' shortest: Ru–Te 5.4 per nm² at 2.68–2.91 Å, Ru–Sr 6.3 per nm² at 3.05–3.54 Å, La–Te 2.7 per nm² at 3.29–3.45 Å, La–Sr 2.7 per nm² at 3.54–3.78 Å", "structure": {"cell_A": [[4.723, 9.446, 0.0], [-9.446, 4.723, 0.0], [0.0, 0.0, 46.08]], "symbols": "Sr Te Sr Te Sr Te Sr Te Sr Te Sr Te Sr Te Sr Te Sr Te Sr Te Sr Te Sr Te Sr Te Sr Te Sr Te Sr Te Sr Te Sr Te Sr Te Sr Te Sr Te Sr Te Sr Te Sr Te Sr Te Sr Te Sr Te Sr Te Sr Te Sr Te La Ru Ru La Ru Ru La Ru Ru La Ru Ru La Ru Ru La Ru Ru La Ru Ru La Ru Ru La Ru Ru La Ru Ru La Ru Ru La Ru Ru La Ru Ru La Ru Ru La Ru Ru La Ru Ru La Ru Ru La Ru Ru La Ru Ru La Ru Ru La Ru Ru La Ru Ru La Ru Ru La Ru Ru La Ru Ru La Ru Ru La Ru Ru La Ru Ru", "substrate_atoms": 60, "positions_from_the_learned_potential_A": [[-2.36, 7.09, 7.12], [-4.72, 4.73, 6.99], [-4.72, 4.73, 10.34], [-2.36, 7.09, 10.38], [-2.36, 7.08, 13.69], [-4.72, 4.72, 13.69], [-4.72, 4.72, 17.03], [-2.36, 7.08, 17.03], [-2.39, 7.06, 20.36], [-4.74, 4.69, 20.46], [-4.82, 4.5, 23.85], [-2.45, 7.02, 23.77], [-2.36, 11.81, 7.12], [-4.72, 9.45, 6.99], [-4.72, 9.45, 10.34], [-2.36, 11.81, 10.38], [-2.36, 11.81, 13.69], [-4.72, 9.45, 13.69], [-4.72, 9.45, 17.03], [-2.36, 11.81, 17.03], [-2.38, 11.8, 20.34], [-4.72, 9.42, 20.35], [-4.72, 9.45, 23.71], [-2.4, 11.72, 23.69], [-7.08, 7.09, 7.12], [-9.44, 4.73, 6.99], [-9.44, 4.73, 10.34], [-7.08, 7.09, 10.38], [-7.08, 7.08, 13.69], [-9.45, 4.72, 13.69], [0.0, 0.0, 17.03], [-7.08, 7.08, 17.03], [-7.06, 7.08, 20.35], [-9.42, 4.77, 20.39], [-9.34, 4.78, 23.75], [-7.09, 7.18, 23.88], [2.37, 7.09, 7.12], [0.0, 4.73, 6.99], [0.01, 4.73, 10.34], [2.36, 7.09, 10.38], [2.36, 7.08, 13.69], [0.0, 4.72, 13.69], [0.0, 4.72, 17.03], [2.36, 7.08, 17.03], [2.4, 7.1, 20.24], [-0.01, 4.71, 20.33], [0.05, 4.92, 23.55], [2.47, 7.13, 23.4], [-2.36, 2.36, 7.12], [0.0, 9.45, 6.99], [0.01, 9.45, 10.34], [-2.36, 2.37, 10.38], [-2.36, 2.36, 13.69], [0.0, 9.45, 13.69], [0.0, 9.45, 17.03], [-2.36, 2.36, 17.03], [-2.38, 2.35, 20.36], [-0.01, 9.44, 20.31], [0.02, 9.27, 23.55], [-2.29, 2.36, 23.92], [-0.52, 6.98, 39.09], [-1.16, 11.65, 38.05], [-2.28, 9.42, 38.05], [0.65, 9.35, 37.1], [0.63, 6.41, 36.19], [-1.68, 7.56, 36.21], [-1.71, 10.54, 35.1], [0.06, 8.16, 34.11], [1.25, 10.56, 34.11], [-2.88, 8.18, 33.15], [-0.53, 9.95, 32.13], [1.84, 8.76, 32.15], [-0.5, 7.01, 31.1], [-1.09, 11.74, 30.06], [-2.19, 9.48, 30.11], [0.76, 9.47, 29.16], [-1.53, 1.56, 28.0], [-1.77, 7.74, 28.24], [-1.65, 10.58, 26.74], [0.18, 8.66, 26.59], [1.5, 10.86, 26.3], [-2.88, 2.26, 39.09], [-3.52, 6.93, 38.05], [-4.64, 4.7, 38.05], [-1.71, 4.63, 37.1], [-1.73, 1.69, 36.19], [-4.04, 2.84, 36.21], [-4.07, 5.81, 35.1], [-2.31, 3.44, 34.11], [-1.11, 5.83, 34.11], [-5.24, 3.45, 33.15], [-2.89, 5.23, 32.13], [-0.52, 4.04, 32.15], [-2.88, 2.32, 31.08], [-3.55, 6.94, 30.14], [-4.66, 4.7, 30.05], [-1.74, 4.7, 29.11], [0.67, 6.33, 28.11], [-4.1, 3.07, 27.91], [-3.99, 6.24, 26.76], [-2.13, 4.0, 26.2], [-1.01, 6.24, 26.36], [-5.24, 9.34, 39.09], [3.57, 9.29, 38.05], [2.45, 7.06, 38.05], [-4.07, 11.71, 37.1], [-4.09, 8.77, 36.19], [-6.4, 9.93, 36.21], [3.02, 8.18, 35.1], [-4.67, 10.52, 34.11], [-3.47, 12.92, 34.11], [1.84, 5.82, 33.15], [-5.25, 12.31, 32.13], [-2.89, 11.13, 32.15], [-5.26, 9.35, 31.09], [3.62, 9.31, 30.05], [2.46, 7.07, 30.12], [-4.05, 11.74, 29.16], [-6.24, 4.05, 27.93], [-6.65, 9.91, 28.17], [2.77, 7.87, 26.56], [-4.66, 10.46, 26.69], [-3.61, 12.68, 26.28], [-7.6, 4.62, 39.09], [1.2, 4.57, 38.05], [0.09, 2.33, 38.05], [-6.44, 6.99, 37.1], [-6.46, 4.05, 36.19], [-8.76, 5.2, 36.21], [0.66, 3.45, 35.1], [-7.03, 5.8, 34.11], [-5.83, 8.19, 34.11], [-0.52, 1.09, 33.15], [-7.61, 7.59, 32.13], [-5.25, 6.4, 32.15], [-7.61, 4.61, 31.07], [1.18, 4.55, 30.12], [0.01, 2.3, 30.09], [-6.54, 6.93, 29.12], [-4.0, 8.74, 28.22], [-8.93, 5.03, 27.88], [0.47, 3.32, 26.78], [-6.95, 5.72, 26.36], [-6.16, 8.19, 26.42]], "relaxed_positions_A": [[-2.36, 7.09, 7.12], [-4.72, 4.73, 6.99], [-4.72, 4.73, 10.34], [-2.36, 7.09, 10.38], [-2.36, 7.08, 13.69], [-4.72, 4.72, 13.69], [-4.72, 4.72, 17.03], [-2.36, 7.08, 17.03], [-2.39, 7.05, 20.39], [-4.74, 4.69, 20.46], [-4.82, 4.45, 23.93], [-2.47, 6.98, 23.77], [-2.36, 11.81, 7.12], [-4.72, 9.45, 6.99], [-4.72, 9.45, 10.34], [-2.36, 11.81, 10.38], [-2.36, 11.81, 13.69], [-4.72, 9.45, 13.69], [-4.72, 9.45, 17.03], [-2.36, 11.81, 17.03], [-2.38, 11.8, 20.36], [-4.72, 9.42, 20.33], [-4.75, 9.45, 23.68], [-2.42, 11.68, 23.7], [-7.08, 7.09, 7.12], [-9.44, 4.73, 6.99], [-9.44, 4.73, 10.34], [-7.08, 7.09, 10.38], [-7.08, 7.08, 13.69], [-9.45, 4.72, 13.69], [0.0, 0.0, 17.03], [-7.08, 7.08, 17.03], [-7.05, 7.08, 20.39], [-9.42, 4.77, 20.35], [-9.29, 4.77, 23.69], [-7.07, 7.16, 23.92], [2.37, 7.09, 7.12], [0.0, 4.73, 6.99], [0.01, 4.73, 10.34], [2.36, 7.09, 10.38], [2.36, 7.08, 13.69], [0.0, 4.72, 13.69], [0.0, 4.72, 17.03], [2.36, 7.08, 17.03], [2.4, 7.1, 20.27], [0.0, 4.71, 20.33], [0.08, 4.95, 23.57], [2.49, 7.16, 23.44], [-2.36, 2.36, 7.12], [0.0, 9.45, 6.99], [0.01, 9.45, 10.34], [-2.36, 2.37, 10.38], [-2.36, 2.36, 13.69], [0.0, 9.45, 13.69], [0.0, 9.45, 17.03], [-2.36, 2.36, 17.03], [-2.38, 2.37, 20.4], [-0.01, 9.45, 20.32], [-0.01, 9.26, 23.59], [-2.23, 2.38, 23.95], [-0.53, 7.14, 39.11], [-1.17, 11.81, 38.07], [-2.28, 9.57, 38.07], [0.64, 9.51, 37.12], [0.62, 6.57, 36.22], [-1.69, 7.72, 36.23], [-1.71, 10.69, 35.13], [0.05, 8.31, 34.13], [1.25, 10.71, 34.13], [-2.89, 8.33, 33.17], [-0.53, 10.11, 32.16], [1.83, 8.92, 32.17], [-0.48, 7.13, 31.11], [-1.15, 11.86, 30.01], [-2.15, 9.65, 30.14], [0.73, 9.56, 29.17], [-1.59, 1.71, 28.02], [-1.8, 7.85, 28.21], [-1.65, 10.73, 26.8], [0.18, 8.77, 26.6], [1.45, 10.98, 26.26], [-2.89, 2.41, 39.11], [-3.53, 7.08, 38.07], [-4.64, 4.85, 38.07], [-1.72, 4.78, 37.12], [-1.74, 1.84, 36.22], [-4.05, 3.0, 36.23], [-4.08, 5.97, 35.13], [-2.31, 3.59, 34.13], [-1.12, 5.99, 34.13], [-5.25, 3.61, 33.17], [-2.9, 5.38, 32.16], [-0.53, 4.2, 32.17], [-2.91, 2.47, 31.08], [-3.53, 7.08, 30.14], [-4.67, 4.91, 30.04], [-1.76, 4.84, 29.12], [0.64, 6.47, 28.08], [-4.06, 3.21, 27.9], [-4.04, 6.4, 26.78], [-2.17, 4.09, 26.13], [-1.11, 6.36, 26.26], [-5.25, 9.5, 39.11], [3.56, 9.44, 38.07], [2.44, 7.21, 38.07], [-4.08, 11.87, 37.12], [-4.1, 8.93, 36.22], [-6.41, 10.08, 36.23], [3.01, 8.33, 35.13], [-4.67, 10.68, 34.13], [-3.48, 13.07, 34.13], [1.83, 5.97, 33.17], [-5.26, 12.47, 32.16], [-2.89, 11.28, 32.17], [-5.24, 9.5, 31.11], [3.56, 9.42, 30.05], [2.52, 7.19, 30.12], [-4.05, 11.93, 29.15], [-6.2, 4.19, 28.0], [-6.68, 10.18, 28.19], [2.84, 8.13, 26.57], [-4.8, 10.54, 26.68], [-3.52, 12.65, 26.18], [-7.61, 4.78, 39.11], [1.2, 4.72, 38.07], [0.08, 2.49, 38.07], [-6.44, 7.14, 37.12], [-6.46, 4.2, 36.22], [-8.77, 5.36, 36.23], [0.65, 3.61, 35.13], [-7.04, 5.95, 34.13], [-5.84, 8.35, 34.13], [-0.53, 1.25, 33.17], [-7.62, 7.75, 32.16], [-5.25, 6.56, 32.17], [-7.63, 4.81, 31.09], [1.17, 4.63, 30.11], [0.01, 2.48, 30.04], [-6.51, 7.13, 29.1], [-3.96, 8.92, 28.23], [-8.94, 5.31, 27.97], [0.49, 3.55, 26.87], [-7.19, 5.72, 26.37], [-6.14, 8.2, 26.32]], "largest_force_eV_per_A": 0.044}, "run_times": ["structure search with the learned potential PET-MAD and D3 (144 atoms): 211 s on 16 vCPUs (Intel Xeon).", "r²SCAN+rVV10 potentials and edges of a bulk crystal in our DFT code (2 atoms): 7 s on 16 vCPUs (AMD EPYC).", "HSE06 band edges of a bulk crystal in our DFT code (2 atoms): 7 s on 16 vCPUs (AMD EPYC).", "r²SCAN+rVV10 relaxation of a slab in our DFT code, 8 runs (60 to 144 atoms): 22 to 2,281 s each on 16 vCPUs (AMD EPYC).", "r²SCAN+rVV10 single point of a slab in our DFT code, 3 runs (144 atoms): 400 to 562 s each on 60 vCPUs (AMD EPYC, Intel Xeon).", "r²SCAN+rVV10 single point of a slab in our DFT code, 4 runs (60 to 84 atoms): 45 to 247 s each on 16 vCPUs (AMD EPYC, Intel Xeon)."]}